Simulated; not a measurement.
{"reaction": "MoO2I2 + SiH2Cl2 → MoH(O)2I + SiHCl2I", "what": "Exchange of ligands in the gas: I on Mo changes places with H on the Si of SiH2Cl2.", "about": "One reaction of two uncharged molecules in the gas. The first is a precursor for atomic layer or chemical vapour deposition, a fragment of one or the product of its earlier exchanges, and the other a co-reactant, etchant, by-product or radical that it may meet. Such reactions run where doses overlap, and are only analogues of those on a surface. The reaction was listed by rule, so the same pair may react faster in another way, and its molecules may never have been made. Each is taken as a monomer, though some, such as BH3 and many of Al's, dimerise. Formulas show which atoms are joined, and no multiple bonds.", "method": {"program": "PySCF 2.15.1, in Gaussian basis sets with density fitting. Elements beyond Kr have scalar-relativistic core potentials, and lighter ones no relativity.", "search": "The learned potential OrbMol-v2 searched each molecule's shapes, conformers and spins. It sought the path from random guesses with the bonds half made, and by drawing the free molecules together, and followed each saddle down on both sides. Isomers of one complex are taken to interconvert freely.", "structures": "The lowest few forms of each molecule and the lowest path's saddles were relaxed in ωB97X-D3(BJ), in def2-TZVP with def2-SVP on C and H. So were that path's intermediates, and the reactants' complex and the deepest one where the potential binds them by over 34 kJ/mol, in one whole spin. That functional also gave the harmonic vibrations (by finite differences), the dipoles, the Mayer bond orders and the Hirshfeld charges, whose free atoms are spherical, spin-restricted Hartree–Fock ones.", "energies": "Single points on those structures in def2-TZVPD, with no counterpoise correction. ωB97M-V is the main method, and each molecule has the spin that is lowest in it. Open shells are unrestricted, and so is a singlet saddle, pair's complex or molecule with a partly filled d shell, where ωB97X-D3(BJ) finds that lower. Those states were tested for stability only in that functional, from which the others start. The d⁰ molecules of Cr, Ru and Os were tested too, unless a doubt says otherwise, but are taken as open shells only where all four functionals prefer that by 8 kJ/mol or more, since exact exchange favours it. Other singlet molecules are restricted and untested. r²SCAN has no exact exchange, and usually puts barriers too low. Spin–orbit coupling is left out, but for the levels of free O, OH and halogen atoms, which are from separate first-order PBE0 runs in our DFT code.", "CCSD(T)": "On restricted Hartree–Fock orbitals with a frozen core, in def2-TZVPP, plus MP2's change on going to def2-QZVPP. It isn't extrapolated to a complete basis. Transition metals' outer s and p shells, and the d shells of Ga to Br and In to I, are correlated in these valence bases with no counterpoise correction, which overbinds their saddles and complexes (by up to 26 kJ/mol, or 39%, in a few tests in MP2).", "thermal_terms": "Ideal gases at 1 bar, of rigid rotors with unscaled harmonic vibrations, each in one conformer. The entropy of modes under about 100 cm⁻¹ is damped by Grimme's formula. All the methods share these terms.", "rates": "Transition-state theory from the free reactants over each saddle, with Eckart's tunnelling. That is in series with their meeting, as hard spheres 5 Å across, and with the products' parting, by detailed balance with such a meeting (or for a single product, with its falling apart at kT/h). They're forward rates, in the limit of high pressure, with any complex in a steady state. An error of 10 kJ/mol changes one eightfold at 300 °C. The shared entropies' error can be tenfold too, and isn't in the spread."}, "known_errors": ["Against measurements on small molecules, ωB97M-V missed three of our five marks. Its reaction enthalpies are off by 7 kJ/mol on average (8%) in 27 cases with no transition metal, which passed, and by 20 (24%) in 14 with one, which missed. Its 16 rates of abstraction are off threefold on average, which passed. Its 12 other rates are off twentyfold, and their changes between like cases by 106%, which missed. The worst are its only two of transition metals: Ti(NMe2)4 with NH3 is ten million times too slow, for no known reason, and Fe(CO)4 with H2, which changes spin, 20,000 times too fast. Its 20 activation energies are off by 7 kJ/mol (42%), which missed. In that order CCSD(T), which lacks that Ti case, is off by 6%, 16%, elevenfold, eightfold and 21%. Four more cases have no calculated rate. Nearly all the rates are of silanes and germanes, and none is of Mo, W, Ru, Rh or Ir, nor of an exchange between centres, a silylation, an addition to an oxo or a transfer of O.", "In 47 random cases with a rate, most of them small, a separate search from other random starts gave one over ten times higher in 1 (2%), by 300,000 times, and over ten times lower in 2.", "DFT refines only the potential's lowest saddle for a stage, unless that fails. "], "molecules": {"MoO2I2": {"spin": "singlet", "reacting_bonds": ["Mo–I 2.57 Å, order 1.12"], "charges_e": ["Mo +0.75"], "dipole_D": 1.74, "symmetry_number": 2}, "SiH2Cl2": {"spin": "singlet", "reacting_bonds": ["Si–H 1.47 Å, order 0.94"], "charges_e": ["Si +0.35"], "dipole_D": 1.23, "symmetry_number": 2}, "MoH(O)2I": {"spin": "singlet", "reacting_bonds": ["Mo–H 1.70 Å, order 0.93"], "charges_e": ["Mo +0.79"], "dipole_D": 1.96, "symmetry_number": 1}, "SiHCl2I": {"spin": "singlet", "reacting_bonds": ["Si–I 2.40 Å, order 1.21"], "charges_e": ["Si +0.30"], "dipole_D": 0.76, "symmetry_number": 1}}, "reaction_enthalpy_at_298_K_kJ_mol": {"ωB97M-V": 48.8, "PW6B95-D3(BJ)": 61.9, "PBE0-D3(BJ)": 59.0, "r²SCAN-D4": 65.8, "CCSD(T)": 65.5, "range": "17.0 kJ/mol, 28% of their mean size", "signs": "agree"}, "of_which_zero_point_kJ_mol": -2.8, "reaction_entropy_at_298_K_J_mol_K": 16.5, "ωB97M-V_reaction_free_energy_at_1_bar_kJ_mol": {"100 °C": 42.4, "200 °C": 40.4, "300 °C": 38.3, "400 °C": 36.2}, "paths": [{"whole_spin": "singlet", "tries": 192, "path": "The lowest found. A lower one may exist.", "stages": [{"saddle_between": "the reactants' complex and the products' complex, by descents in DFT", "imaginary_mode_cm-1": "116i", "enthalpy_over_the_free_reactants_at_298_K_kJ_mol": {"ωB97M-V": 105.9, "PW6B95-D3(BJ)": 99.3, "PBE0-D3(BJ)": 93.8, "r²SCAN-D4": 109.0, "CCSD(T)": 109.2, "range": "15.4 kJ/mol, 15% of their mean size", "signs": "agree"}, "of_which_zero_point_kJ_mol": 1.5, "entropy_at_298_K_J_mol_K": -177.5, "parting": ["Mo–I 2.78 Å, order 0.61", "Si–H 1.91 Å, order 0.23"], "forming": ["Mo–H 1.75 Å, order 0.65", "Si–I 2.49 Å, order 0.92"], "other_bonds_between_the_two": ["Mo–Si 3.28 Å, order 0.17"], "charge_on_the_first_reactants_atoms_e": 0.04, "structure_Å": "Mo 0.00 0.00 0.00; I 0.78 2.46 -0.31; I -2.17 -1.73 0.26; O 0.59 -0.82 -1.33; O 0.69 -0.52 1.43; Cl -3.77 1.61 -0.81; Si -3.15 0.50 0.78; H -1.50 0.91 -0.09; H -4.42 0.02 1.35; Cl -2.25 1.44 2.34"}]}], "rates": {"°C": [100, 200, 300, 400], "log10_rate_constant_cm3_per_molecule_and_s": {"ωB97M-V": [-30.6, -27.4, -25.3, -23.8], "PW6B95-D3(BJ)": [-29.7, -26.7, -24.7, -23.3], "PBE0-D3(BJ)": [-28.9, -26.1, -24.2, -22.9], "r²SCAN-D4": [-31.1, -27.8, -25.6, -24.1], "CCSD(T)": [-31.1, -27.8, -25.6, -24.1], "range": [2.2, 1.7, 1.4, 1.2]}, "ωB97M-V_log10_chance_per_collision": [-21.0, -17.9, -15.8, -14.4], "ωB97M-V_limited_at_300_°C_by": "a saddle", "ωB97M-V_tunnelling_factor_at_the_highest_saddle": [1.0, 1.0, 1.0, 1.0]}, "run_times": ["search over shapes, conformers and spins, with the learned potential OrbMol-v2, 4 runs (5 atoms): 13 to 18 s each on 4 vCPUs (AMD EPYC, Intel Xeon).", "ωB97X-D3(BJ) relaxations and vibrations, and single points in four functionals, in PySCF, 3 runs (5 atoms): 113 to 438 s each on 8 vCPUs (AMD EPYC).", "ωB97X-D3(BJ) relaxations and vibrations, and single points in four functionals, in PySCF (5 atoms): 66 s on 4 vCPUs (AMD EPYC).", "search for a reaction's path, with the learned potential OrbMol-v2, 2 runs (10 atoms): 267 to 438 s each on 16 vCPUs (AMD EPYC).", "ωB97X-D3(BJ) saddle search and vibrations, and single points in four functionals, in PySCF (10 atoms): 2,830 s on 16 vCPUs (AMD EPYC).", "CCSD(T) in a triple-zeta basis, and MP2 in that and a quadruple-zeta one, in PySCF (10 atoms): 3,695 s on 32 vCPUs (AMD EPYC).", "CCSD(T) in a triple-zeta basis, and MP2 in that and a quadruple-zeta one, in PySCF, 3 runs (5 atoms): 155 to 1,362 s each on 8 vCPUs (AMD EPYC).", "CCSD(T) in a triple-zeta basis, and MP2 in that and a quadruple-zeta one, in PySCF (5 atoms): 63 s on 4 vCPUs (AMD EPYC)."]}